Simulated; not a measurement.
{"series": "Thermal ALD on HfN(100) with (CH3)2NNH2", "what_changes": "the metal's precursor", "about": "These values are gathered from the members' own records, and the series may have further members that aren't given here. A pair of members is compared in the methods that have both. The methods disagree on it if two put it in opposite orders, each by more than any stated margin, and it's otherwise too close to tell if one is within that margin. Signs are counted likewise. A percentage is null where the mean size is within the margin. Agreement between methods doesn't show that they're right.", "quantities": [{"quantity": "the lowest temperature at which the precursor by itself goes on depositing its metal, or a carbide, nitride, oxide or phosphide of it, in K", "methods_and_checks": ["Our own mean-field simulations of thermal ALD on one face of the film, every 25 °C from 50 to 650 °C, with rate constants from plane-wave DFT: rev-vdW-DF2's structures and vibrations, and each functional's single points. Doses are 10 Pa of the precursor for 2 s and 100 Pa of each co-reactant for 10 s. optB88-vdW is close kin to rev-vdW-DF2, and RPBE has no dispersion, which can give a molecule a false barrier to landing. The model has only the film's own surface and buries free carbon only where a quantity says so, so it can miss the decomposition that ends a real window. It assumes that by-products never return, so that an uphill cycle can run, that a dose of Si or B limits itself, and that just one layer of a compound film can react in a cycle, and mixes freely. It also assumes that H and a co-reactant's own species don't crowd the precursor's, though in DFT's layers they do. Many windows rest on that, so a note gives rev-vdW-DF2's value with shared crowding where it differs. Each cycle has its own list of steps, whose choice can change a carbon-bearing precursor's growth hundreds of times, and decide whether there is any. A full layer can jam, since a step's products need their whole size in it, which can give a false lack of growth. Growth can be very sensitive to those sizes: making one residue 7% smaller cut one cycle's a hundredfold, and giving fragments that differ only in H their own sizes, in place of one, moved some onsets by over 200 K, in several functionals alike. Growth counts as the film's where it's near its composition, the precursor doesn't go on depositing with its residues, and no one foreign solid stays favoured, with over one atom a nm² of its foreign elements on the face, through all the doses (in unlimited growth, the precursor's) of the last cycle, or of most of the last ones where they swing. One usually is after some dose, so a real film may be impure. Growth doesn't count as self-limited where a longer dose of the precursor, or of a co-reactant with Al or Zn, was found to raise the deposit steeply, to several layers. All four functionals put every checked deposition from a halide, a carbonyl or RuO4 too far uphill, by about half of its enthalpy's mean size, so a lack of growth, or etching, may be false even where they agree. This model missed our pass mark against published processes (70% of each outcome right, and temperatures within 50 K, better than guessing their median and 75% in order). So did an earlier version, whose cases guided its changes. It ran at its own doses, on flat faces, and is fitted to no case, but wasn't built blind to any. Growth counted, self-limited or not, at any temperature that the paper tried, unless one foreign solid stayed favoured. The figures are rev-vdW-DF2's. Its new cases are too few for a pass. Of 6 processes that grew the metal, it grew it in 3, but all of those are just old cases with one more dose. In 6 that grew an oxide or a nitride, it grew no metal, but nothing else either. For 7 precursors, its temperatures of decomposition were a mean 219 K from the published ones (42% of the absolute temperature; +162 K with its sign), or 120 K (23%; +40 K) if their carbon can become graphite, against 85 K for guessing their median. Many of the published ones are only upper bounds, and one is disputed. On the old cases, which are no test of the changes, it grew the metal in 19 of the 24 that did (RPBE in 4, and rev-vdW-DF2 in 2 if every adsorbate crowds every other), and wrongly in 3 of the 11 that didn't. It was off by 78 K (16%; +58 K) in 18 lowest reported temperatures of growth, against 47 K for guessing, and by 267 K (50%; +255 K) in 8 of decomposition, or 126 K (24%; +37 K) with graphite, against 86 K. Temperatures outside 50 to 650 °C count as those ends, and without graphite 9 of the 15 precursors didn't decompose below 650 °C. Most of the processes that grew the metal burn the ligands of Ru, Rh or Ir, and none confirms the model's growth from a chloride, or of a silicide or an aluminide. The model also missed our pass mark on published processes for Co, Cu, Ni, Pt, W and four nitrides, with no silicide or aluminide among them. They were listed beforehand, but the model was then changed after runs on closely related cycles, and a few weren't calculated. In rev-vdW-DF2 it grew the metal in 13 of 15 that did (7 if every adsorbate crowds every other, and 4 in RPBE), though two of those were only a Cu precursor's own decomposition. The count stayed at 13 until more of nitrogen's steps were added, which made it 14, but that came after these results had been seen, so the gain is no test. It grew the metal in just 2 of 12 more that had been set aside as poorer tests. It grew a conducting nitride in 2 of 10 that did, and only from 450 °C. Of 28 that gave an oxide, another nitride or nothing, it wrongly grew the conductor in 11 (4 with that crowding), and nothing in 14. With O₂ or O₃ as the only co-reactant, all 12 processes of Co, Cu, Ni and W really gave oxides, but it gave the metal in 7. It was off by a mean 122 K (23% of the absolute temperature; +89 K with its sign) in 11 lowest reported temperatures of growth, most of all on the nitrides, against 79 K for guessing their median. In 11 temperatures of decomposition, many only bounds and none on Cu or Ni, it was off by 264 K (51%; +264 K), or 135 K (26%; +84 K) with graphite, against 66 K. Those figures count as 650 °C the 2 that didn't grow below that, and the 7 that didn't decompose (1 with graphite)."], "members": [{"member": "Hf(CH3)2Cp2", "note": "No temperature can be given in r²SCAN+rVV10 and RPBE. With shared crowding, 848 K. On a nitride the model has only some of the states through which a real cycle may run, and the metal has to lose its halogens and organic ligands before it joins the film. That can decide the outcome, so a lack of growth may be false. Any metal from the precursor by itself grows at this compound face's rates, though it would soon cover the face, so such growth may be false. The precursor's carbon has no sink in the model's main runs, so any that stays shuts the face, and limits the growth by assumption. A lack of deposition by the precursor alone, or a window's upper end, is therefore no sign that it's stable. In the other limit, if its carbon can also become graphite with no barrier, which may be too easy, the precursor alone first goes on depositing at 550 °C in rev-vdW-DF2. Only bare C atoms and chains become graphite, so any other fragments can jam the face, and delay that by over 100 K.", "rev-vdW-DF2": 873.0, "optB88-vdW": 898.0}, {"member": "Hf(CH3O)(MeCp)2(CH3)", "note": "No temperature can be given in RPBE. With shared crowding, 623 K. On a nitride the model has only some of the states through which a real cycle may run, and the metal has to lose its halogens and organic ligands before it joins the film. That can decide the outcome, so a lack of growth may be false. Any metal from the precursor by itself grows at this compound face's rates, though it would soon cover the face, so such growth may be false. As the precursor lands, a ligand already lets go of much of its hold on the metal, so its binding includes that, and its first barriers aren't those of the whole molecule. Whether a search finds such a form is partly chance, and can make similar precursors' binding differ by over 2 eV. The precursor's carbon has no sink in the model's main runs, so any that stays shuts the face, and limits the growth by assumption. A lack of deposition by the precursor alone, or a window's upper end, is therefore no sign that it's stable. In the other limit, if its carbon can also become graphite with no barrier, which may be too easy, the precursor alone first goes on depositing at 325 °C in rev-vdW-DF2. Only bare C atoms and chains become graphite, so any other fragments can jam the face, and delay that by over 100 K. In optB88-vdW the equations couldn't be integrated at some temperatures up to 400 °C, which count as giving no growth.", "rev-vdW-DF2": 598.0, "r²SCAN+rVV10": 648.0, "optB88-vdW": 598.0}, {"member": "Hf(N(CH3)2)3Cp", "note": "No temperature can be given in RPBE. With shared crowding, 773 K. On a nitride the model has only some of the states through which a real cycle may run, and the metal has to lose its halogens and organic ligands before it joins the film. That can decide the outcome, so a lack of growth may be false. What the precursor deposits by itself may be the film, or a solid that would soon cover the face, though it grows at this face's rates. The precursor's carbon has no sink in the model's main runs, so any that stays shuts the face, and limits the growth by assumption. A lack of deposition by the precursor alone, or a window's upper end, is therefore no sign that it's stable. In the other limit, if its carbon can also become graphite with no barrier, which may be too easy, the precursor alone first goes on depositing at 500 °C in rev-vdW-DF2. Only bare C atoms and chains become graphite, so any other fragments can jam the face, and delay that by over 100 K. Near or below the simulated amounts of NH2*, DFT's layers rebuild the face or react, so their saturation is unsure, and a real face may go on reacting.", "rev-vdW-DF2": 823.0, "r²SCAN+rVV10": 848.0, "optB88-vdW": 798.0}, {"member": "Hf(N(CH3)2)4", "note": "No temperature can be given in RPBE. On a nitride the model has only some of the states through which a real cycle may run, and the metal has to lose its halogens and organic ligands before it joins the film. That can decide the outcome, so a lack of growth may be false. What the precursor deposits by itself may be the film, or a solid that would soon cover the face, though it grows at this face's rates. The precursor's carbon has no sink in the model's main runs, so any that stays shuts the face, and limits the growth by assumption. A lack of deposition by the precursor alone, or a window's upper end, is therefore no sign that it's stable. In the other limit, if its carbon can also become graphite with no barrier, which may be too easy, the precursor alone first goes on depositing at 350 °C in rev-vdW-DF2. Only bare C atoms and chains become graphite, so any other fragments can jam the face, and delay that by over 100 K. Near or below the simulated amounts of NH2*, DFT's layers rebuild the face or react, so their saturation is unsure, and a real face may go on reacting.", "rev-vdW-DF2": 623.0, "r²SCAN+rVV10": 648.0, "optB88-vdW": 598.0}, {"member": "HfBr4", "note": "None up to 923 K in rev-vdW-DF2, r²SCAN+rVV10, optB88-vdW and RPBE. On a nitride the model has only some of the states through which a real cycle may run, and the metal has to lose its halogens and organic ligands before it joins the film. That can decide the outcome, so a lack of growth may be false."}, {"member": "HfCl4", "note": "None up to 923 K in rev-vdW-DF2, r²SCAN+rVV10, optB88-vdW and RPBE. On a nitride the model has only some of the states through which a real cycle may run, and the metal has to lose its halogens and organic ligands before it joins the film. That can decide the outcome, so a lack of growth may be false."}, {"member": "HfCp2Cl2", "note": "No temperature can be given in r²SCAN+rVV10 and RPBE. With shared crowding, 848 K. On a nitride the model has only some of the states through which a real cycle may run, and the metal has to lose its halogens and organic ligands before it joins the film. That can decide the outcome, so a lack of growth may be false. Any metal from the precursor by itself grows at this compound face's rates, though it would soon cover the face, so such growth may be false. The precursor's carbon has no sink in the model's main runs, so any that stays shuts the face, and limits the growth by assumption. A lack of deposition by the precursor alone, or a window's upper end, is therefore no sign that it's stable. In the other limit, if its carbon can also become graphite with no barrier, which may be too easy, the precursor alone first goes on depositing at 525 °C in rev-vdW-DF2. Only bare C atoms and chains become graphite, so any other fragments can jam the face, and delay that by over 100 K.", "rev-vdW-DF2": 873.0, "optB88-vdW": 923.0}, {"member": "HfCpCl3", "note": "On a nitride the model has only some of the states through which a real cycle may run, and the metal has to lose its halogens and organic ligands before it joins the film. That can decide the outcome, so a lack of growth may be false. Any metal from the precursor by itself grows at this compound face's rates, though it would soon cover the face, so such growth may be false. The precursor's carbon has no sink in the model's main runs, so any that stays shuts the face, and limits the growth by assumption. A lack of deposition by the precursor alone, or a window's upper end, is therefore no sign that it's stable. In the other limit, if its carbon can also become graphite with no barrier, which may be too easy, the precursor alone first goes on depositing at 575 °C in rev-vdW-DF2. Only bare C atoms and chains become graphite, so any other fragments can jam the face, and delay that by over 100 K.", "rev-vdW-DF2": 873.0, "r²SCAN+rVV10": 923.0, "optB88-vdW": 848.0, "RPBE": 848.0}, {"member": "HfF4", "note": "None up to 923 K in rev-vdW-DF2, r²SCAN+rVV10, optB88-vdW and RPBE. On a nitride the model has only some of the states through which a real cycle may run, and the metal has to lose its halogens and organic ligands before it joins the film. That can decide the outcome, so a lack of growth may be false. In rev-vdW-DF2 HfF4's dose is over 10,000 times its vapour pressure at 50 to 225 °C, so it would probably just condense there. The model doesn't let it, so any growth there may be false."}, {"member": "HfI4", "note": "None up to 923 K in rev-vdW-DF2, r²SCAN+rVV10, optB88-vdW and RPBE. On a nitride the model has only some of the states through which a real cycle may run, and the metal has to lose its halogens and organic ligands before it joins the film. That can decide the outcome, so a lack of growth may be false."}], "agreement": {"margin": 25.0, "all methods but RPBE": {"on_each_member's_sign": {"agree": 6, "disagree": 0}, "on_each_pair's_order": {"agree": 11, "disagree": 0, "too_close_to_tell": 4}}, "all methods": {"on_each_member's_sign": {"agree": 6, "disagree": 0}, "on_each_pair's_order": {"agree": 11, "disagree": 0, "too_close_to_tell": 4}}, "optB88-vdW against rev-vdW-DF2": {"on_each_member's_sign": {"agree": 6, "disagree": 0}, "on_each_pair's_order": {"agree": 11, "disagree": 0, "too_close_to_tell": 4}, "mean_difference": 0.0, "mean_absolute_difference_as_percent_of_the_mean_size": 3.2, "mean_absolute_difference_in_changes_between_members_as_percent_of_their_mean_size": 25.3}, "r²SCAN+rVV10 against rev-vdW-DF2": {"on_each_member's_sign": {"agree": 4, "disagree": 0}, "on_each_pair's_order": {"agree": 5, "disagree": 0, "too_close_to_tell": 1}, "mean_difference": 37.5, "mean_absolute_difference_as_percent_of_the_mean_size": 5.1, "mean_absolute_difference_in_changes_between_members_as_percent_of_their_mean_size": 9.8}}}, {"quantity": "the lowest temperature at which one dose of the precursor by itself leaves a C atom a nm² in broken ligands, in K", "methods_and_checks": ["Our own mean-field simulations of thermal ALD on one face of the film, every 25 °C from 50 to 650 °C, with rate constants from plane-wave DFT: rev-vdW-DF2's structures and vibrations, and each functional's single points. Doses are 10 Pa of the precursor for 2 s and 100 Pa of each co-reactant for 10 s. optB88-vdW is close kin to rev-vdW-DF2, and RPBE has no dispersion, which can give a molecule a false barrier to landing. The model has only the film's own surface and buries free carbon only where a quantity says so, so it can miss the decomposition that ends a real window. It assumes that by-products never return, so that an uphill cycle can run, that a dose of Si or B limits itself, and that just one layer of a compound film can react in a cycle, and mixes freely. It also assumes that H and a co-reactant's own species don't crowd the precursor's, though in DFT's layers they do. Many windows rest on that, so a note gives rev-vdW-DF2's value with shared crowding where it differs. Each cycle has its own list of steps, whose choice can change a carbon-bearing precursor's growth hundreds of times, and decide whether there is any. A full layer can jam, since a step's products need their whole size in it, which can give a false lack of growth. Growth can be very sensitive to those sizes: making one residue 7% smaller cut one cycle's a hundredfold, and giving fragments that differ only in H their own sizes, in place of one, moved some onsets by over 200 K, in several functionals alike. Growth counts as the film's where it's near its composition, the precursor doesn't go on depositing with its residues, and no one foreign solid stays favoured, with over one atom a nm² of its foreign elements on the face, through all the doses (in unlimited growth, the precursor's) of the last cycle, or of most of the last ones where they swing. One usually is after some dose, so a real film may be impure. Growth doesn't count as self-limited where a longer dose of the precursor, or of a co-reactant with Al or Zn, was found to raise the deposit steeply, to several layers. All four functionals put every checked deposition from a halide, a carbonyl or RuO4 too far uphill, by about half of its enthalpy's mean size, so a lack of growth, or etching, may be false even where they agree. This model missed our pass mark against published processes (70% of each outcome right, and temperatures within 50 K, better than guessing their median and 75% in order). So did an earlier version, whose cases guided its changes. It ran at its own doses, on flat faces, and is fitted to no case, but wasn't built blind to any. Growth counted, self-limited or not, at any temperature that the paper tried, unless one foreign solid stayed favoured. The figures are rev-vdW-DF2's. Its new cases are too few for a pass. Of 6 processes that grew the metal, it grew it in 3, but all of those are just old cases with one more dose. In 6 that grew an oxide or a nitride, it grew no metal, but nothing else either. For 7 precursors, its temperatures of decomposition were a mean 219 K from the published ones (42% of the absolute temperature; +162 K with its sign), or 120 K (23%; +40 K) if their carbon can become graphite, against 85 K for guessing their median. Many of the published ones are only upper bounds, and one is disputed. On the old cases, which are no test of the changes, it grew the metal in 19 of the 24 that did (RPBE in 4, and rev-vdW-DF2 in 2 if every adsorbate crowds every other), and wrongly in 3 of the 11 that didn't. It was off by 78 K (16%; +58 K) in 18 lowest reported temperatures of growth, against 47 K for guessing, and by 267 K (50%; +255 K) in 8 of decomposition, or 126 K (24%; +37 K) with graphite, against 86 K. Temperatures outside 50 to 650 °C count as those ends, and without graphite 9 of the 15 precursors didn't decompose below 650 °C. Most of the processes that grew the metal burn the ligands of Ru, Rh or Ir, and none confirms the model's growth from a chloride, or of a silicide or an aluminide. The model also missed our pass mark on published processes for Co, Cu, Ni, Pt, W and four nitrides, with no silicide or aluminide among them. They were listed beforehand, but the model was then changed after runs on closely related cycles, and a few weren't calculated. In rev-vdW-DF2 it grew the metal in 13 of 15 that did (7 if every adsorbate crowds every other, and 4 in RPBE), though two of those were only a Cu precursor's own decomposition. The count stayed at 13 until more of nitrogen's steps were added, which made it 14, but that came after these results had been seen, so the gain is no test. It grew the metal in just 2 of 12 more that had been set aside as poorer tests. It grew a conducting nitride in 2 of 10 that did, and only from 450 °C. Of 28 that gave an oxide, another nitride or nothing, it wrongly grew the conductor in 11 (4 with that crowding), and nothing in 14. With O₂ or O₃ as the only co-reactant, all 12 processes of Co, Cu, Ni and W really gave oxides, but it gave the metal in 7. It was off by a mean 122 K (23% of the absolute temperature; +89 K with its sign) in 11 lowest reported temperatures of growth, most of all on the nitrides, against 79 K for guessing their median. In 11 temperatures of decomposition, many only bounds and none on Cu or Ni, it was off by 264 K (51%; +264 K), or 135 K (26%; +84 K) with graphite, against 66 K. Those figures count as 650 °C the 2 that didn't grow below that, and the 7 that didn't decompose (1 with graphite)."], "members": [{"member": "Hf(CH3)2Cp2", "note": "None up to 923 K in RPBE. Perhaps lower in rev-vdW-DF2, r²SCAN+rVV10 and optB88-vdW. On a nitride the model has only some of the states through which a real cycle may run, and the metal has to lose its halogens and organic ligands before it joins the film. That can decide the outcome, so a lack of growth may be false. Any metal from the precursor by itself grows at this compound face's rates, though it would soon cover the face, so such growth may be false. The precursor's carbon has no sink in the model's main runs, so any that stays shuts the face, and limits the growth by assumption. A lack of deposition by the precursor alone, or a window's upper end, is therefore no sign that it's stable. In the other limit, if its carbon can also become graphite with no barrier, which may be too easy, the precursor alone first goes on depositing at 550 °C in rev-vdW-DF2. Only bare C atoms and chains become graphite, so any other fragments can jam the face, and delay that by over 100 K.", "rev-vdW-DF2": 323.0, "r²SCAN+rVV10": 323.0, "optB88-vdW": 323.0}, {"member": "Hf(CH3O)(MeCp)2(CH3)", "note": "None up to 923 K in RPBE. With shared crowding, 398 K. On a nitride the model has only some of the states through which a real cycle may run, and the metal has to lose its halogens and organic ligands before it joins the film. That can decide the outcome, so a lack of growth may be false. Any metal from the precursor by itself grows at this compound face's rates, though it would soon cover the face, so such growth may be false. As the precursor lands, a ligand already lets go of much of its hold on the metal, so its binding includes that, and its first barriers aren't those of the whole molecule. Whether a search finds such a form is partly chance, and can make similar precursors' binding differ by over 2 eV. The precursor's carbon has no sink in the model's main runs, so any that stays shuts the face, and limits the growth by assumption. A lack of deposition by the precursor alone, or a window's upper end, is therefore no sign that it's stable. In the other limit, if its carbon can also become graphite with no barrier, which may be too easy, the precursor alone first goes on depositing at 325 °C in rev-vdW-DF2. Only bare C atoms and chains become graphite, so any other fragments can jam the face, and delay that by over 100 K. In optB88-vdW the equations couldn't be integrated at some temperatures up to 400 °C, which count as giving no growth.", "rev-vdW-DF2": 373.0, "r²SCAN+rVV10": 348.0, "optB88-vdW": 348.0}, {"member": "Hf(N(CH3)2)3Cp", "note": "None up to 923 K in RPBE. Perhaps lower in rev-vdW-DF2, r²SCAN+rVV10 and optB88-vdW. With shared crowding, 548 K. On a nitride the model has only some of the states through which a real cycle may run, and the metal has to lose its halogens and organic ligands before it joins the film. That can decide the outcome, so a lack of growth may be false. What the precursor deposits by itself may be the film, or a solid that would soon cover the face, though it grows at this face's rates. The precursor's carbon has no sink in the model's main runs, so any that stays shuts the face, and limits the growth by assumption. A lack of deposition by the precursor alone, or a window's upper end, is therefore no sign that it's stable. In the other limit, if its carbon can also become graphite with no barrier, which may be too easy, the precursor alone first goes on depositing at 500 °C in rev-vdW-DF2. Only bare C atoms and chains become graphite, so any other fragments can jam the face, and delay that by over 100 K. Near or below the simulated amounts of NH2*, DFT's layers rebuild the face or react, so their saturation is unsure, and a real face may go on reacting.", "rev-vdW-DF2": 323.0, "r²SCAN+rVV10": 323.0, "optB88-vdW": 323.0}, {"member": "Hf(N(CH3)2)4", "note": "None up to 923 K in RPBE. Perhaps lower in rev-vdW-DF2, r²SCAN+rVV10 and optB88-vdW. On a nitride the model has only some of the states through which a real cycle may run, and the metal has to lose its halogens and organic ligands before it joins the film. That can decide the outcome, so a lack of growth may be false. What the precursor deposits by itself may be the film, or a solid that would soon cover the face, though it grows at this face's rates. The precursor's carbon has no sink in the model's main runs, so any that stays shuts the face, and limits the growth by assumption. A lack of deposition by the precursor alone, or a window's upper end, is therefore no sign that it's stable. In the other limit, if its carbon can also become graphite with no barrier, which may be too easy, the precursor alone first goes on depositing at 350 °C in rev-vdW-DF2. Only bare C atoms and chains become graphite, so any other fragments can jam the face, and delay that by over 100 K. Near or below the simulated amounts of NH2*, DFT's layers rebuild the face or react, so their saturation is unsure, and a real face may go on reacting.", "rev-vdW-DF2": 323.0, "r²SCAN+rVV10": 323.0, "optB88-vdW": 323.0}, {"member": "HfCp2Cl2", "note": "Perhaps lower in rev-vdW-DF2, r²SCAN+rVV10 and optB88-vdW. On a nitride the model has only some of the states through which a real cycle may run, and the metal has to lose its halogens and organic ligands before it joins the film. That can decide the outcome, so a lack of growth may be false. Any metal from the precursor by itself grows at this compound face's rates, though it would soon cover the face, so such growth may be false. The precursor's carbon has no sink in the model's main runs, so any that stays shuts the face, and limits the growth by assumption. A lack of deposition by the precursor alone, or a window's upper end, is therefore no sign that it's stable. In the other limit, if its carbon can also become graphite with no barrier, which may be too easy, the precursor alone first goes on depositing at 525 °C in rev-vdW-DF2. Only bare C atoms and chains become graphite, so any other fragments can jam the face, and delay that by over 100 K.", "rev-vdW-DF2": 323.0, "r²SCAN+rVV10": 323.0, "optB88-vdW": 323.0, "RPBE": 523.0}, {"member": "HfCpCl3", "note": "Perhaps lower in rev-vdW-DF2, r²SCAN+rVV10 and optB88-vdW. On a nitride the model has only some of the states through which a real cycle may run, and the metal has to lose its halogens and organic ligands before it joins the film. That can decide the outcome, so a lack of growth may be false. Any metal from the precursor by itself grows at this compound face's rates, though it would soon cover the face, so such growth may be false. The precursor's carbon has no sink in the model's main runs, so any that stays shuts the face, and limits the growth by assumption. A lack of deposition by the precursor alone, or a window's upper end, is therefore no sign that it's stable. In the other limit, if its carbon can also become graphite with no barrier, which may be too easy, the precursor alone first goes on depositing at 575 °C in rev-vdW-DF2. Only bare C atoms and chains become graphite, so any other fragments can jam the face, and delay that by over 100 K.", "rev-vdW-DF2": 323.0, "r²SCAN+rVV10": 323.0, "optB88-vdW": 323.0, "RPBE": 573.0}], "agreement": {"margin": 25.0, "all methods but RPBE": {"on_each_member's_sign": {"agree": 6, "disagree": 0}, "on_each_pair's_order": {"agree": 0, "disagree": 0, "too_close_to_tell": 15}}, "all methods": {"on_each_member's_sign": {"agree": 6, "disagree": 0}, "on_each_pair's_order": {"agree": 0, "disagree": 0, "too_close_to_tell": 15}}, "r²SCAN+rVV10 against rev-vdW-DF2": {"on_each_member's_sign": {"agree": 6, "disagree": 0}, "on_each_pair's_order": {"agree": 0, "disagree": 0, "too_close_to_tell": 15}, "mean_difference": -4.17, "mean_absolute_difference_as_percent_of_the_mean_size": 1.3, "mean_absolute_difference_in_changes_between_members_as_percent_of_their_mean_size": null}, "optB88-vdW against rev-vdW-DF2": {"on_each_member's_sign": {"agree": 6, "disagree": 0}, "on_each_pair's_order": {"agree": 0, "disagree": 0, "too_close_to_tell": 15}, "mean_difference": -4.17, "mean_absolute_difference_as_percent_of_the_mean_size": 1.3, "mean_absolute_difference_in_changes_between_members_as_percent_of_their_mean_size": null}, "RPBE against rev-vdW-DF2": {"on_each_member's_sign": {"agree": 2, "disagree": 0}, "on_each_pair's_order": {"agree": 0, "disagree": 0, "too_close_to_tell": 1}, "mean_difference": 225.0, "mean_absolute_difference_as_percent_of_the_mean_size": 69.7, "mean_absolute_difference_in_changes_between_members_as_percent_of_their_mean_size": null}}}, {"quantity": "the lowest temperature at which the precursor by itself goes on depositing if its carbon can also become graphite with no barrier, in K", "methods_and_checks": ["Our own mean-field simulations of thermal ALD on one face of the film, every 25 °C from 50 to 650 °C, with rate constants from plane-wave DFT: rev-vdW-DF2's structures and vibrations, and each functional's single points. Doses are 10 Pa of the precursor for 2 s and 100 Pa of each co-reactant for 10 s. optB88-vdW is close kin to rev-vdW-DF2, and RPBE has no dispersion, which can give a molecule a false barrier to landing. The model has only the film's own surface and buries free carbon only where a quantity says so, so it can miss the decomposition that ends a real window. It assumes that by-products never return, so that an uphill cycle can run, that a dose of Si or B limits itself, and that just one layer of a compound film can react in a cycle, and mixes freely. It also assumes that H and a co-reactant's own species don't crowd the precursor's, though in DFT's layers they do. Many windows rest on that, so a note gives rev-vdW-DF2's value with shared crowding where it differs. Each cycle has its own list of steps, whose choice can change a carbon-bearing precursor's growth hundreds of times, and decide whether there is any. A full layer can jam, since a step's products need their whole size in it, which can give a false lack of growth. Growth can be very sensitive to those sizes: making one residue 7% smaller cut one cycle's a hundredfold, and giving fragments that differ only in H their own sizes, in place of one, moved some onsets by over 200 K, in several functionals alike. Growth counts as the film's where it's near its composition, the precursor doesn't go on depositing with its residues, and no one foreign solid stays favoured, with over one atom a nm² of its foreign elements on the face, through all the doses (in unlimited growth, the precursor's) of the last cycle, or of most of the last ones where they swing. One usually is after some dose, so a real film may be impure. Growth doesn't count as self-limited where a longer dose of the precursor, or of a co-reactant with Al or Zn, was found to raise the deposit steeply, to several layers. All four functionals put every checked deposition from a halide, a carbonyl or RuO4 too far uphill, by about half of its enthalpy's mean size, so a lack of growth, or etching, may be false even where they agree. This model missed our pass mark against published processes (70% of each outcome right, and temperatures within 50 K, better than guessing their median and 75% in order). So did an earlier version, whose cases guided its changes. It ran at its own doses, on flat faces, and is fitted to no case, but wasn't built blind to any. Growth counted, self-limited or not, at any temperature that the paper tried, unless one foreign solid stayed favoured. The figures are rev-vdW-DF2's. Its new cases are too few for a pass. Of 6 processes that grew the metal, it grew it in 3, but all of those are just old cases with one more dose. In 6 that grew an oxide or a nitride, it grew no metal, but nothing else either. For 7 precursors, its temperatures of decomposition were a mean 219 K from the published ones (42% of the absolute temperature; +162 K with its sign), or 120 K (23%; +40 K) if their carbon can become graphite, against 85 K for guessing their median. Many of the published ones are only upper bounds, and one is disputed. On the old cases, which are no test of the changes, it grew the metal in 19 of the 24 that did (RPBE in 4, and rev-vdW-DF2 in 2 if every adsorbate crowds every other), and wrongly in 3 of the 11 that didn't. It was off by 78 K (16%; +58 K) in 18 lowest reported temperatures of growth, against 47 K for guessing, and by 267 K (50%; +255 K) in 8 of decomposition, or 126 K (24%; +37 K) with graphite, against 86 K. Temperatures outside 50 to 650 °C count as those ends, and without graphite 9 of the 15 precursors didn't decompose below 650 °C. Most of the processes that grew the metal burn the ligands of Ru, Rh or Ir, and none confirms the model's growth from a chloride, or of a silicide or an aluminide. The model also missed our pass mark on published processes for Co, Cu, Ni, Pt, W and four nitrides, with no silicide or aluminide among them. They were listed beforehand, but the model was then changed after runs on closely related cycles, and a few weren't calculated. In rev-vdW-DF2 it grew the metal in 13 of 15 that did (7 if every adsorbate crowds every other, and 4 in RPBE), though two of those were only a Cu precursor's own decomposition. The count stayed at 13 until more of nitrogen's steps were added, which made it 14, but that came after these results had been seen, so the gain is no test. It grew the metal in just 2 of 12 more that had been set aside as poorer tests. It grew a conducting nitride in 2 of 10 that did, and only from 450 °C. Of 28 that gave an oxide, another nitride or nothing, it wrongly grew the conductor in 11 (4 with that crowding), and nothing in 14. With O₂ or O₃ as the only co-reactant, all 12 processes of Co, Cu, Ni and W really gave oxides, but it gave the metal in 7. It was off by a mean 122 K (23% of the absolute temperature; +89 K with its sign) in 11 lowest reported temperatures of growth, most of all on the nitrides, against 79 K for guessing their median. In 11 temperatures of decomposition, many only bounds and none on Cu or Ni, it was off by 264 K (51%; +264 K), or 135 K (26%; +84 K) with graphite, against 66 K. Those figures count as 650 °C the 2 that didn't grow below that, and the 7 that didn't decompose (1 with graphite)."], "members": [{"member": "Hf(CH3)2Cp2", "note": "No temperature can be given in RPBE. On a nitride the model has only some of the states through which a real cycle may run, and the metal has to lose its halogens and organic ligands before it joins the film. That can decide the outcome, so a lack of growth may be false. Any metal from the precursor by itself grows at this compound face's rates, though it would soon cover the face, so such growth may be false. The precursor's carbon has no sink in the model's main runs, so any that stays shuts the face, and limits the growth by assumption. A lack of deposition by the precursor alone, or a window's upper end, is therefore no sign that it's stable. In the other limit, if its carbon can also become graphite with no barrier, which may be too easy, the precursor alone first goes on depositing at 550 °C in rev-vdW-DF2. Only bare C atoms and chains become graphite, so any other fragments can jam the face, and delay that by over 100 K.", "rev-vdW-DF2": 823.0, "r²SCAN+rVV10": 873.0, "optB88-vdW": 823.0}, {"member": "Hf(CH3O)(MeCp)2(CH3)", "note": "No temperature can be given in RPBE. With shared crowding, 623 K. On a nitride the model has only some of the states through which a real cycle may run, and the metal has to lose its halogens and organic ligands before it joins the film. That can decide the outcome, so a lack of growth may be false. Any metal from the precursor by itself grows at this compound face's rates, though it would soon cover the face, so such growth may be false. As the precursor lands, a ligand already lets go of much of its hold on the metal, so its binding includes that, and its first barriers aren't those of the whole molecule. Whether a search finds such a form is partly chance, and can make similar precursors' binding differ by over 2 eV. The precursor's carbon has no sink in the model's main runs, so any that stays shuts the face, and limits the growth by assumption. A lack of deposition by the precursor alone, or a window's upper end, is therefore no sign that it's stable. In the other limit, if its carbon can also become graphite with no barrier, which may be too easy, the precursor alone first goes on depositing at 325 °C in rev-vdW-DF2. Only bare C atoms and chains become graphite, so any other fragments can jam the face, and delay that by over 100 K. In optB88-vdW the equations couldn't be integrated at some temperatures up to 400 °C, which count as giving no growth.", "rev-vdW-DF2": 598.0, "r²SCAN+rVV10": 648.0, "optB88-vdW": 598.0}, {"member": "Hf(N(CH3)2)3Cp", "note": "No temperature can be given in RPBE. On a nitride the model has only some of the states through which a real cycle may run, and the metal has to lose its halogens and organic ligands before it joins the film. That can decide the outcome, so a lack of growth may be false. What the precursor deposits by itself may be the film, or a solid that would soon cover the face, though it grows at this face's rates. The precursor's carbon has no sink in the model's main runs, so any that stays shuts the face, and limits the growth by assumption. A lack of deposition by the precursor alone, or a window's upper end, is therefore no sign that it's stable. In the other limit, if its carbon can also become graphite with no barrier, which may be too easy, the precursor alone first goes on depositing at 500 °C in rev-vdW-DF2. Only bare C atoms and chains become graphite, so any other fragments can jam the face, and delay that by over 100 K. Near or below the simulated amounts of NH2*, DFT's layers rebuild the face or react, so their saturation is unsure, and a real face may go on reacting.", "rev-vdW-DF2": 773.0, "r²SCAN+rVV10": 773.0, "optB88-vdW": 748.0}, {"member": "Hf(N(CH3)2)4", "note": "No temperature can be given in RPBE. On a nitride the model has only some of the states through which a real cycle may run, and the metal has to lose its halogens and organic ligands before it joins the film. That can decide the outcome, so a lack of growth may be false. What the precursor deposits by itself may be the film, or a solid that would soon cover the face, though it grows at this face's rates. The precursor's carbon has no sink in the model's main runs, so any that stays shuts the face, and limits the growth by assumption. A lack of deposition by the precursor alone, or a window's upper end, is therefore no sign that it's stable. In the other limit, if its carbon can also become graphite with no barrier, which may be too easy, the precursor alone first goes on depositing at 350 °C in rev-vdW-DF2. Only bare C atoms and chains become graphite, so any other fragments can jam the face, and delay that by over 100 K. Near or below the simulated amounts of NH2*, DFT's layers rebuild the face or react, so their saturation is unsure, and a real face may go on reacting.", "rev-vdW-DF2": 623.0, "r²SCAN+rVV10": 648.0, "optB88-vdW": 598.0}, {"member": "HfCp2Cl2", "note": "No temperature can be given in RPBE. On a nitride the model has only some of the states through which a real cycle may run, and the metal has to lose its halogens and organic ligands before it joins the film. That can decide the outcome, so a lack of growth may be false. Any metal from the precursor by itself grows at this compound face's rates, though it would soon cover the face, so such growth may be false. The precursor's carbon has no sink in the model's main runs, so any that stays shuts the face, and limits the growth by assumption. A lack of deposition by the precursor alone, or a window's upper end, is therefore no sign that it's stable. In the other limit, if its carbon can also become graphite with no barrier, which may be too easy, the precursor alone first goes on depositing at 525 °C in rev-vdW-DF2. Only bare C atoms and chains become graphite, so any other fragments can jam the face, and delay that by over 100 K.", "rev-vdW-DF2": 798.0, "r²SCAN+rVV10": 798.0, "optB88-vdW": 773.0}, {"member": "HfCpCl3", "note": "On a nitride the model has only some of the states through which a real cycle may run, and the metal has to lose its halogens and organic ligands before it joins the film. That can decide the outcome, so a lack of growth may be false. Any metal from the precursor by itself grows at this compound face's rates, though it would soon cover the face, so such growth may be false. The precursor's carbon has no sink in the model's main runs, so any that stays shuts the face, and limits the growth by assumption. A lack of deposition by the precursor alone, or a window's upper end, is therefore no sign that it's stable. In the other limit, if its carbon can also become graphite with no barrier, which may be too easy, the precursor alone first goes on depositing at 575 °C in rev-vdW-DF2. Only bare C atoms and chains become graphite, so any other fragments can jam the face, and delay that by over 100 K.", "rev-vdW-DF2": 848.0, "r²SCAN+rVV10": 823.0, "optB88-vdW": 798.0, "RPBE": 798.0}], "agreement": {"margin": 25.0, "all methods but RPBE": {"on_each_member's_sign": {"agree": 6, "disagree": 0}, "on_each_pair's_order": {"agree": 10, "disagree": 0, "too_close_to_tell": 5}}, "all methods": {"on_each_member's_sign": {"agree": 6, "disagree": 0}, "on_each_pair's_order": {"agree": 10, "disagree": 0, "too_close_to_tell": 5}}, "r²SCAN+rVV10 against rev-vdW-DF2": {"on_each_member's_sign": {"agree": 6, "disagree": 0}, "on_each_pair's_order": {"agree": 10, "disagree": 0, "too_close_to_tell": 5}, "mean_difference": 16.7, "mean_absolute_difference_as_percent_of_the_mean_size": 3.4, "mean_absolute_difference_in_changes_between_members_as_percent_of_their_mean_size": 29.3}, "optB88-vdW against rev-vdW-DF2": {"on_each_member's_sign": {"agree": 6, "disagree": 0}, "on_each_pair's_order": {"agree": 10, "disagree": 0, "too_close_to_tell": 5}, "mean_difference": -20.8, "mean_absolute_difference_as_percent_of_the_mean_size": 2.8, "mean_absolute_difference_in_changes_between_members_as_percent_of_their_mean_size": 17.3}}}, {"quantity": "the width of the film's window of self-limited growth up to 400 °C, in K (25 for each temperature in it)", "methods_and_checks": ["Our own mean-field simulations of thermal ALD on one face of the film, every 25 °C from 50 to 650 °C, with rate constants from plane-wave DFT: rev-vdW-DF2's structures and vibrations, and each functional's single points. Doses are 10 Pa of the precursor for 2 s and 100 Pa of each co-reactant for 10 s. optB88-vdW is close kin to rev-vdW-DF2, and RPBE has no dispersion, which can give a molecule a false barrier to landing. The model has only the film's own surface and buries free carbon only where a quantity says so, so it can miss the decomposition that ends a real window. It assumes that by-products never return, so that an uphill cycle can run, that a dose of Si or B limits itself, and that just one layer of a compound film can react in a cycle, and mixes freely. It also assumes that H and a co-reactant's own species don't crowd the precursor's, though in DFT's layers they do. Many windows rest on that, so a note gives rev-vdW-DF2's value with shared crowding where it differs. Each cycle has its own list of steps, whose choice can change a carbon-bearing precursor's growth hundreds of times, and decide whether there is any. A full layer can jam, since a step's products need their whole size in it, which can give a false lack of growth. Growth can be very sensitive to those sizes: making one residue 7% smaller cut one cycle's a hundredfold, and giving fragments that differ only in H their own sizes, in place of one, moved some onsets by over 200 K, in several functionals alike. Growth counts as the film's where it's near its composition, the precursor doesn't go on depositing with its residues, and no one foreign solid stays favoured, with over one atom a nm² of its foreign elements on the face, through all the doses (in unlimited growth, the precursor's) of the last cycle, or of most of the last ones where they swing. One usually is after some dose, so a real film may be impure. Growth doesn't count as self-limited where a longer dose of the precursor, or of a co-reactant with Al or Zn, was found to raise the deposit steeply, to several layers. All four functionals put every checked deposition from a halide, a carbonyl or RuO4 too far uphill, by about half of its enthalpy's mean size, so a lack of growth, or etching, may be false even where they agree. This model missed our pass mark against published processes (70% of each outcome right, and temperatures within 50 K, better than guessing their median and 75% in order). So did an earlier version, whose cases guided its changes. It ran at its own doses, on flat faces, and is fitted to no case, but wasn't built blind to any. Growth counted, self-limited or not, at any temperature that the paper tried, unless one foreign solid stayed favoured. The figures are rev-vdW-DF2's. Its new cases are too few for a pass. Of 6 processes that grew the metal, it grew it in 3, but all of those are just old cases with one more dose. In 6 that grew an oxide or a nitride, it grew no metal, but nothing else either. For 7 precursors, its temperatures of decomposition were a mean 219 K from the published ones (42% of the absolute temperature; +162 K with its sign), or 120 K (23%; +40 K) if their carbon can become graphite, against 85 K for guessing their median. Many of the published ones are only upper bounds, and one is disputed. On the old cases, which are no test of the changes, it grew the metal in 19 of the 24 that did (RPBE in 4, and rev-vdW-DF2 in 2 if every adsorbate crowds every other), and wrongly in 3 of the 11 that didn't. It was off by 78 K (16%; +58 K) in 18 lowest reported temperatures of growth, against 47 K for guessing, and by 267 K (50%; +255 K) in 8 of decomposition, or 126 K (24%; +37 K) with graphite, against 86 K. Temperatures outside 50 to 650 °C count as those ends, and without graphite 9 of the 15 precursors didn't decompose below 650 °C. Most of the processes that grew the metal burn the ligands of Ru, Rh or Ir, and none confirms the model's growth from a chloride, or of a silicide or an aluminide. The model also missed our pass mark on published processes for Co, Cu, Ni, Pt, W and four nitrides, with no silicide or aluminide among them. They were listed beforehand, but the model was then changed after runs on closely related cycles, and a few weren't calculated. In rev-vdW-DF2 it grew the metal in 13 of 15 that did (7 if every adsorbate crowds every other, and 4 in RPBE), though two of those were only a Cu precursor's own decomposition. The count stayed at 13 until more of nitrogen's steps were added, which made it 14, but that came after these results had been seen, so the gain is no test. It grew the metal in just 2 of 12 more that had been set aside as poorer tests. It grew a conducting nitride in 2 of 10 that did, and only from 450 °C. Of 28 that gave an oxide, another nitride or nothing, it wrongly grew the conductor in 11 (4 with that crowding), and nothing in 14. With O₂ or O₃ as the only co-reactant, all 12 processes of Co, Cu, Ni and W really gave oxides, but it gave the metal in 7. It was off by a mean 122 K (23% of the absolute temperature; +89 K with its sign) in 11 lowest reported temperatures of growth, most of all on the nitrides, against 79 K for guessing their median. In 11 temperatures of decomposition, many only bounds and none on Cu or Ni, it was off by 264 K (51%; +264 K), or 135 K (26%; +84 K) with graphite, against 66 K. Those figures count as 650 °C the 2 that didn't grow below that, and the 7 that didn't decompose (1 with graphite)."], "members": [{"member": "Hf(CH3)2Cp2", "note": "On a nitride the model has only some of the states through which a real cycle may run, and the metal has to lose its halogens and organic ligands before it joins the film. That can decide the outcome, so a lack of growth may be false. In rev-vdW-DF2 a deposit of another composition grows at 625 to 650 °C, which doesn't count as the film. At 625 °C the solids gain 1.3 N for each Hf. Any metal from the precursor by itself grows at this compound face's rates, though it would soon cover the face, so such growth may be false. The precursor's carbon has no sink in the model's main runs, so any that stays shuts the face, and limits the growth by assumption. A lack of deposition by the precursor alone, or a window's upper end, is therefore no sign that it's stable. In the other limit, if its carbon can also become graphite with no barrier, which may be too easy, the precursor alone first goes on depositing at 550 °C in rev-vdW-DF2. Only bare C atoms and chains become graphite, so any other fragments can jam the face, and delay that by over 100 K. Growth counts as self-limited at 625 to 650 °C in optB88-vdW, though it's unlimited at a lower temperature. Only thresholds tell the two apart, so it may still rise in step with the dose. Near or below the simulated amounts of NH2*, DFT's layers rebuild the face or react, so their saturation is unsure, and a real face may go on reacting.", "rev-vdW-DF2": 0.0, "r²SCAN+rVV10": 0.0, "optB88-vdW": 0.0, "RPBE": 0.0}, {"member": "Hf(CH3O)(MeCp)2(CH3)", "note": "On a nitride the model has only some of the states through which a real cycle may run, and the metal has to lose its halogens and organic ligands before it joins the film. That can decide the outcome, so a lack of growth may be false. In rev-vdW-DF2 a deposit of another composition grows at 325 to 650 °C, which doesn't count as the film. At 325 °C the solids gain 1.3 N for each Hf. Any metal from the precursor by itself grows at this compound face's rates, though it would soon cover the face, so such growth may be false. As the precursor lands, a ligand already lets go of much of its hold on the metal, so its binding includes that, and its first barriers aren't those of the whole molecule. Whether a search finds such a form is partly chance, and can make similar precursors' binding differ by over 2 eV. The precursor's carbon has no sink in the model's main runs, so any that stays shuts the face, and limits the growth by assumption. A lack of deposition by the precursor alone, or a window's upper end, is therefore no sign that it's stable. In the other limit, if its carbon can also become graphite with no barrier, which may be too easy, the precursor alone first goes on depositing at 325 °C in rev-vdW-DF2. Only bare C atoms and chains become graphite, so any other fragments can jam the face, and delay that by over 100 K. In optB88-vdW the equations couldn't be integrated at some temperatures up to 400 °C, which count as giving no growth. Near or below the simulated amounts of NH2*, DFT's layers rebuild the face or react, so their saturation is unsure, and a real face may go on reacting.", "rev-vdW-DF2": 0.0, "r²SCAN+rVV10": 0.0, "optB88-vdW": 0.0, "RPBE": 0.0}, {"member": "Hf(N(CH3)2)3Cp", "note": "On a nitride the model has only some of the states through which a real cycle may run, and the metal has to lose its halogens and organic ligands before it joins the film. That can decide the outcome, so a lack of growth may be false. In rev-vdW-DF2 a deposit of another composition grows at 275 to 650 °C, which doesn't count as the film. At 275 °C the solids gain 1.3 N for each Hf. What the precursor deposits by itself may be the film, or a solid that would soon cover the face, though it grows at this face's rates. The precursor's carbon has no sink in the model's main runs, so any that stays shuts the face, and limits the growth by assumption. A lack of deposition by the precursor alone, or a window's upper end, is therefore no sign that it's stable. In the other limit, if its carbon can also become graphite with no barrier, which may be too easy, the precursor alone first goes on depositing at 500 °C in rev-vdW-DF2. Only bare C atoms and chains become graphite, so any other fragments can jam the face, and delay that by over 100 K. Near or below the simulated amounts of NH2*, DFT's layers rebuild the face or react, so their saturation is unsure, and a real face may go on reacting.", "rev-vdW-DF2": 0.0, "r²SCAN+rVV10": 0.0, "optB88-vdW": 0.0, "RPBE": 0.0}, {"member": "Hf(N(CH3)2)4", "note": "On a nitride the model has only some of the states through which a real cycle may run, and the metal has to lose its halogens and organic ligands before it joins the film. That can decide the outcome, so a lack of growth may be false. In rev-vdW-DF2 a deposit of another composition grows at 225 to 650 °C, which doesn't count as the film. At 225 °C the solids gain 1.3 N for each Hf. What the precursor deposits by itself may be the film, or a solid that would soon cover the face, though it grows at this face's rates. The precursor's carbon has no sink in the model's main runs, so any that stays shuts the face, and limits the growth by assumption. A lack of deposition by the precursor alone, or a window's upper end, is therefore no sign that it's stable. In the other limit, if its carbon can also become graphite with no barrier, which may be too easy, the precursor alone first goes on depositing at 350 °C in rev-vdW-DF2. Only bare C atoms and chains become graphite, so any other fragments can jam the face, and delay that by over 100 K. Near or below the simulated amounts of NH2*, DFT's layers rebuild the face or react, so their saturation is unsure, and a real face may go on reacting.", "rev-vdW-DF2": 0.0, "r²SCAN+rVV10": 0.0, "optB88-vdW": 0.0, "RPBE": 0.0}, {"member": "HfBr4", "note": "On a nitride the model has only some of the states through which a real cycle may run, and the metal has to lose its halogens and organic ligands before it joins the film. That can decide the outcome, so a lack of growth may be false. In rev-vdW-DF2 a deposit of another composition grows at 450 to 650 °C, which doesn't count as the film. At 450 °C the solids gain 1.3 N for each Hf.", "rev-vdW-DF2": 0.0, "r²SCAN+rVV10": 0.0, "optB88-vdW": 0.0, "RPBE": 0.0}, {"member": "HfCl4", "note": "On a nitride the model has only some of the states through which a real cycle may run, and the metal has to lose its halogens and organic ligands before it joins the film. That can decide the outcome, so a lack of growth may be false. In rev-vdW-DF2 a deposit of another composition grows at 475 to 625 °C, which doesn't count as the film. At 475 °C the solids gain 1.3 N for each Hf.", "rev-vdW-DF2": 0.0, "r²SCAN+rVV10": 0.0, "optB88-vdW": 0.0, "RPBE": 0.0}, {"member": "HfCp2Cl2", "note": "On a nitride the model has only some of the states through which a real cycle may run, and the metal has to lose its halogens and organic ligands before it joins the film. That can decide the outcome, so a lack of growth may be false. In rev-vdW-DF2 a deposit of another composition grows at 450 to 650 °C, which doesn't count as the film. At 450 °C the solids gain 1.3 N for each Hf. Any metal from the precursor by itself grows at this compound face's rates, though it would soon cover the face, so such growth may be false. The precursor's carbon has no sink in the model's main runs, so any that stays shuts the face, and limits the growth by assumption. A lack of deposition by the precursor alone, or a window's upper end, is therefore no sign that it's stable. In the other limit, if its carbon can also become graphite with no barrier, which may be too easy, the precursor alone first goes on depositing at 525 °C in rev-vdW-DF2. Only bare C atoms and chains become graphite, so any other fragments can jam the face, and delay that by over 100 K. Near or below the simulated amounts of NH2*, DFT's layers rebuild the face or react, so their saturation is unsure, and a real face may go on reacting.", "rev-vdW-DF2": 0.0, "r²SCAN+rVV10": 0.0, "optB88-vdW": 0.0, "RPBE": 0.0}, {"member": "HfCpCl3", "note": "On a nitride the model has only some of the states through which a real cycle may run, and the metal has to lose its halogens and organic ligands before it joins the film. That can decide the outcome, so a lack of growth may be false. In rev-vdW-DF2 a deposit of another composition grows at 450 to 650 °C, which doesn't count as the film. At 450 °C the solids gain 1.3 N for each Hf. Any metal from the precursor by itself grows at this compound face's rates, though it would soon cover the face, so such growth may be false. The precursor's carbon has no sink in the model's main runs, so any that stays shuts the face, and limits the growth by assumption. A lack of deposition by the precursor alone, or a window's upper end, is therefore no sign that it's stable. In the other limit, if its carbon can also become graphite with no barrier, which may be too easy, the precursor alone first goes on depositing at 575 °C in rev-vdW-DF2. Only bare C atoms and chains become graphite, so any other fragments can jam the face, and delay that by over 100 K. Near or below the simulated amounts of NH2*, DFT's layers rebuild the face or react, so their saturation is unsure, and a real face may go on reacting.", "rev-vdW-DF2": 0.0, "r²SCAN+rVV10": 0.0, "optB88-vdW": 0.0, "RPBE": 0.0}, {"member": "HfF4", "note": "On a nitride the model has only some of the states through which a real cycle may run, and the metal has to lose its halogens and organic ligands before it joins the film. That can decide the outcome, so a lack of growth may be false. In rev-vdW-DF2 a deposit of another composition grows at 625 to 650 °C, which doesn't count as the film. At 625 °C the solids gain 1.3 N for each Hf. In rev-vdW-DF2 HfF4's dose is over 10,000 times its vapour pressure at 50 to 225 °C, so it would probably just condense there. The model doesn't let it, so any growth there may be false.", "rev-vdW-DF2": 0.0, "r²SCAN+rVV10": 0.0, "optB88-vdW": 0.0, "RPBE": 0.0}, {"member": "HfI4", "note": "On a nitride the model has only some of the states through which a real cycle may run, and the metal has to lose its halogens and organic ligands before it joins the film. That can decide the outcome, so a lack of growth may be false. In rev-vdW-DF2 a deposit of another composition grows at 450 to 650 °C, which doesn't count as the film. At 450 °C the solids gain 1.3 N for each Hf.", "rev-vdW-DF2": 0.0, "r²SCAN+rVV10": 0.0, "optB88-vdW": 0.0, "RPBE": 0.0}], "agreement": {"margin": 25.0, "all methods but RPBE": {"on_each_member's_sign": {"agree": 0, "disagree": 0, "too_close_to_tell": 10}, "on_each_pair's_order": {"agree": 0, "disagree": 0, "too_close_to_tell": 45}}, "all methods": {"on_each_member's_sign": {"agree": 0, "disagree": 0, "too_close_to_tell": 10}, "on_each_pair's_order": {"agree": 0, "disagree": 0, "too_close_to_tell": 45}}, "r²SCAN+rVV10 against rev-vdW-DF2": {"on_each_member's_sign": {"agree": 0, "disagree": 0, "too_close_to_tell": 10}, "on_each_pair's_order": {"agree": 0, "disagree": 0, "too_close_to_tell": 45}, "mean_difference": 0.0, "mean_absolute_difference_as_percent_of_the_mean_size": null, "mean_absolute_difference_in_changes_between_members_as_percent_of_their_mean_size": null}, "optB88-vdW against rev-vdW-DF2": {"on_each_member's_sign": {"agree": 0, "disagree": 0, "too_close_to_tell": 10}, "on_each_pair's_order": {"agree": 0, "disagree": 0, "too_close_to_tell": 45}, "mean_difference": 0.0, "mean_absolute_difference_as_percent_of_the_mean_size": null, "mean_absolute_difference_in_changes_between_members_as_percent_of_their_mean_size": null}, "RPBE against rev-vdW-DF2": {"on_each_member's_sign": {"agree": 0, "disagree": 0, "too_close_to_tell": 10}, "on_each_pair's_order": {"agree": 0, "disagree": 0, "too_close_to_tell": 45}, "mean_difference": 0.0, "mean_absolute_difference_as_percent_of_the_mean_size": null, "mean_absolute_difference_in_changes_between_members_as_percent_of_their_mean_size": null}}}]}